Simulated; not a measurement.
{"title": "P (adatom) + Sb (top layer) → P (top layer) + Sb (adatom), on GaSb(110)", "sort": "incorporation of an adatom", "process": "epitaxy on GaSb from the vapour, or its doping, pretreatment or contamination", "equation": "P (adatom) + Sb (top layer) → P (top layer) + Sb (adatom)", "surface": "GaSb(110): unreconstructed, and the face of cleavage rather than the usual one of growth. It is clean.", "series": [{"series": "incorporation of an adatom, as the crystal changes (dopant: P; its sublattice: anion sites; face: (110); cover: none)", "what_changes": "the crystal", "here": "GaSb"}, {"series": "incorporation of an adatom, as the dopant changes (its sublattice: anion sites; crystal: GaSb; face: (110); cover: none)", "what_changes": "the dopant", "here": "P"}], "method": {"slab": "The slab has 5 atomic layers, and was built at the bulk's r²SCAN+rVV10 lattice constants. Its lowest layer is held, as is the underside's ending of H. The top's reconstruction and cover were chosen, and weren't tested against others. For this record DFT relaxed all but the 24 held atoms of the slab's 73 (Ga₃₀Sb₃₀PH₁₂), in a periodic cell of 12.95 by 12.21 Å at 90° (1.58 nm²) that is 25 Å high.", "dft": "Plane-wave PAW DFT in our DFT code, with a cutoff of 510 eV (around which the plane waves fade out), a 2×2 mesh of k-points shifted from Γ by 0.5 and 0.5 of a step, Gaussian smearing of 0.02 eV and a dipole correction. Structures were converged on r²SCAN+rVV10's own forces, to 0.03 eV/Å unless a doubt says otherwise, by our optimiser, in which a learned potential only chooses the next point. Each energy is then a single point with a search for lower electronic states, magnetic ones included. The values in HSE06-D3(BJ), rev-vdW-DF2 and RPBE are such single points on r²SCAN+rVV10's structures, and not those methods' own minima or saddles. RPBE has no dispersion term, so can put a state that dispersion binds, as it does a large adsorbed molecule, far too high.", "search": "Where a state's sites or forms were searched, that was done with the potential PET-MAD (PET-MAD-S 1.6, learned from r²SCAN without spin), with D3(BJ) added. DFT relaxed the lowest few, and its lowest is given, passing over any that were seen to have split or swapped atoms. A lower form may exist.", "warnings": "The optimiser's points go through the program's interface for dynamics, which can warn of a trajectory's energy whenever the search jumps to an unrelated structure. A real change of electronic state at a given structure shows against its single point, and is then listed as a doubt."}, "known_errors": ["This sort of energy hasn't been checked against measurements.", "On our structures, mostly of non-metals, VASP's single points repeated 133 of r²SCAN+rVV10's barriers to 0.008 eV on average (1% of their mean size), and 159 reaction energies to 0.012 eV (1%). A finer k-mesh moved such values by under 0.01 eV on average (under 1%), and by 0.17 eV at most.", "Energies are electronic ones, extrapolated to no smearing, with no zero-point, thermal or entropy terms and no spin–orbit coupling. They hold for this slab and coverage, and the slab's size wasn't varied for this case."], "doubts": ["Some of these results are doubtful; see the notes after them."], "values": [{"quantity": "incorporation energy", "definition": "The change in energy as an adatom of P and one Sb atom of the top layer swap roles, which is negative where that is favoured. Each adatom is in the lowest place that was found near the site, other than those in which it enters the lattice, which can be lower. No path between the two was calculated.", "eV": {"r²SCAN+rVV10": -0.41, "HSE06-D3(BJ)": -0.42, "rev-vdW-DF2": -0.27, "RPBE": -0.27}, "agreement": "The slab's 3 methods with dispersion agree on the sign, and span 0.15 eV, or 37% of r²SCAN+rVV10's value. RPBE, without dispersion, has the same sign as r²SCAN+rVV10."}], "states": {"about": "All of these are r²SCAN+rVV10's, unless a key names another method. An atom's number is its place in the cell, and a bonded neighbour is any atom within about 1.3 times the sum of the covalent radii, which at a saddle can be a mere contact. Atoms' moments are Hirshfeld's. A slab's gap and edges are those of the whole thin slab at its k-points, surface states and underside included, so they aren't the material's own. Those points omit Γ, so they can overstate even the slab's gap, and serve only to compare states. The dipole is the whole cell's, and is positive where its positive end is on top.", "each": [{"state": "P as an adatom", "formula": "Ga₃₀Sb₃₀PH₁₂", "forms_relaxed_by_dft": 8, "bonded_neighbours_Å": {"P73": "Ga7 2.36, Ga9 2.39, Sb6 2.52", "Sb4": "Ga16 2.68, Ga8 2.70, Ga7 2.71"}, "bader_charges_e": {"P73": -0.7, "Sb4": -0.27}, "moments_muB": {"cell": 1.0, "Sb6": 0.48}, "gap_eV": {"r²SCAN+rVV10": 0.43, "HSE06-D3(BJ)": 0.74}, "band_edges_from_the_vacuum_eV": {"r²SCAN+rVV10": {"highest_filled": -5.09, "lowest_empty": -4.65}, "HSE06-D3(BJ)": {"highest_filled": -5.23, "lowest_empty": -4.49}}, "dipole_e_Å": -0.04, "positions_Å": "Sb4 1.98 4.33 16.32; Sb6 -2.55 3.39 16.45; Ga7 -0.18 5.88 15.79; Ga8 4.29 5.53 15.62; Ga9 -4.16 5.86 15.82; Ga16 2.12 3.05 13.97; P73 -2.14 5.79 17.10"}, {"state": "P in the top layer, and the Sb atom that it displaced as an adatom nearby", "formula": "Ga₃₀Sb₃₀PH₁₂", "forms_relaxed_by_dft": 8, "bonded_neighbours_Å": {"Sb73": "Ga9 2.57, Sb5 2.84", "P4": "Ga8 2.31, Ga7 2.32, Ga16 2.38"}, "bader_charges_e": {"Sb73": -0.07, "P4": -0.8}, "moments_muB": {"cell": 1.0, "Sb73": 0.7}, "gap_eV": {"r²SCAN+rVV10": 0.92, "HSE06-D3(BJ)": 1.24}, "band_edges_from_the_vacuum_eV": {"r²SCAN+rVV10": {"highest_filled": -5.04, "lowest_empty": -4.11}, "HSE06-D3(BJ)": {"highest_filled": -5.18, "lowest_empty": -3.93}}, "dipole_e_Å": 0.01, "positions_Å": "P4 1.96 4.30 15.93; Sb5 5.99 4.05 16.40; Ga7 0.03 5.48 15.42; Ga8 3.93 5.39 15.46; Ga9 8.91 5.97 15.91; Ga16 2.12 3.01 13.94; Sb73 6.93 6.51 17.46"}]}, "notes_on_the_results": {"doubts": ["The slab is bonded otherwise in the state “P in the top layer, and the Sb atom that it displaced as an adatom nearby” than in “P as an adatom” (Sb5–Ga9 parted), so the energy between them includes that rebuilding."]}, "run_times": ["relaxations with the learned potential PET-MAD and D3(BJ), 2 runs (73 atoms): 67 to 103 s each on 8 vCPUs (AMD EPYC).", "r²SCAN+rVV10 relaxation in our DFT code, with the learned potential PET-MAD choosing the steps, 16 runs (73 atoms): 283 to 1,150 s each on 16 vCPUs (AMD EPYC, Intel Xeon).", "r²SCAN+rVV10 single point in our DFT code, with a search for lower electronic states, 16 runs (73 atoms): 154 to 405 s each on 16 vCPUs (AMD EPYC, Intel Xeon).", "rev-vdW-DF2 single point in our DFT code, with a search for lower electronic states, 2 runs (73 atoms): 103 to 252 s each on 16 vCPUs (AMD EPYC, Intel Xeon).", "RPBE single point in our DFT code, with a search for lower electronic states, 2 runs (73 atoms): 130 to 420 s each on 16 vCPUs (AMD EPYC, Intel Xeon).", "HSE06-D3(BJ) single point in our DFT code, with a search for lower electronic states, 2 runs (73 atoms): 351 to 494 s each on 32 vCPUs (AMD EPYC, Intel Xeon)."]}